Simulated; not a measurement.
{"series": "The ideal strength of D5₁₃ crystals in shear on (1 0 -1 1) along [-1 2 -1 0]", "what_changes": "the crystal", "about": "These values are gathered from the members' own records, and the series may have further members that aren't given here. A pair of members is compared in the methods that have both. The methods disagree on it if two put it in opposite orders, each by more than any stated margin, and it's otherwise too close to tell if one is within that margin. Signs are counted likewise. A percentage is null where the mean size is within the margin. Agreement between methods doesn't show that they're right.", "quantities": [{"quantity": "the peak stress, in GPa", "methods_and_checks": ["The ideal strength is the first peak of the true stress against the engineering strain, along a path that keeps the cell's periodicity and the symmetry that the load leaves. It is an upper bound for a crystal with no defects, and real ones usually fail far below it. Each functional followed its own path in VASP 6.6.1 (a patched build). On the cases calculated so far, the main method missed its check against published measurements, most of them taken from abstracts or at second hand: a crystal's lowest limit in shear differed from the stress at an indenter's first pop-in by 38% (1.9 GPa) at the median of 22 crystals, and was the higher in 12, and the order was right in 83% of the pairs whose measurements differ by over 30%."], "members": [{"member": "D5₁₃ Ni2Al3", "r2SCAN": 17.8, "PBEsol": 15.9, "RPBE": 14.2}, {"member": "D5₁₃ Pd2Al3", "note": "In r²SCAN the path becomes unstable at about 22.5% strain and 13.6 GPa, which is 96% of its highest stress, by a long elastic wave that runs along about (-0.9, -0.1, 0.4) in x, y and z and moves the atoms along (-0.5, 0.3, -0.8). Beyond that the crystal would leave this path. It may fail there, or turn into a less symmetric form that carries more, which wasn't followed.", "r2SCAN": 14.1, "PBEsol": 12.9, "RPBE": 11.1}], "agreement": {"margin": 0.2, "all methods": {"on_each_member's_sign": {"agree": 2, "disagree": 0}, "on_each_pair's_order": {"agree": 1, "disagree": 0}}, "PBEsol against r2SCAN": {"on_each_member's_sign": {"agree": 2, "disagree": 0}, "on_each_pair's_order": {"agree": 1, "disagree": 0}, "mean_difference": -1.55, "mean_absolute_difference_as_percent_of_the_mean_size": 9.7, "mean_absolute_difference_in_changes_between_members_as_percent_of_their_mean_size": 18.9}, "RPBE against r2SCAN": {"on_each_member's_sign": {"agree": 2, "disagree": 0}, "on_each_pair's_order": {"agree": 1, "disagree": 0}, "mean_difference": -3.3, "mean_absolute_difference_as_percent_of_the_mean_size": 20.7, "mean_absolute_difference_in_changes_between_members_as_percent_of_their_mean_size": 16.2}}}, {"quantity": "the strain at the peak, in per cent", "methods_and_checks": ["The ideal strength is the first peak of the true stress against the engineering strain, along a path that keeps the cell's periodicity and the symmetry that the load leaves. It is an upper bound for a crystal with no defects, and real ones usually fail far below it. Each functional followed its own path in VASP 6.6.1 (a patched build). On the cases calculated so far, the main method missed its check against published measurements, most of them taken from abstracts or at second hand: a crystal's lowest limit in shear differed from the stress at an indenter's first pop-in by 38% (1.9 GPa) at the median of 22 crystals, and was the higher in 12, and the order was right in 83% of the pairs whose measurements differ by over 30%."], "members": [{"member": "D5₁₃ Ni2Al3", "r2SCAN": 28.0, "PBEsol": 26.4, "RPBE": 26.2}, {"member": "D5₁₃ Pd2Al3", "note": "In r²SCAN the path becomes unstable at about 22.5% strain and 13.6 GPa, which is 96% of its highest stress, by a long elastic wave that runs along about (-0.9, -0.1, 0.4) in x, y and z and moves the atoms along (-0.5, 0.3, -0.8). Beyond that the crystal would leave this path. It may fail there, or turn into a less symmetric form that carries more, which wasn't followed.", "r2SCAN": 25.7, "PBEsol": 24.5, "RPBE": 24.5}], "agreement": {"margin": 2.0, "all methods": {"on_each_member's_sign": {"agree": 2, "disagree": 0}, "on_each_pair's_order": {"agree": 0, "disagree": 0, "too_close_to_tell": 1}}, "PBEsol against r2SCAN": {"on_each_member's_sign": {"agree": 2, "disagree": 0}, "on_each_pair's_order": {"agree": 0, "disagree": 0, "too_close_to_tell": 1}, "mean_difference": -1.4, "mean_absolute_difference_as_percent_of_the_mean_size": 5.2, "mean_absolute_difference_in_changes_between_members_as_percent_of_their_mean_size": 17.4}, "RPBE against r2SCAN": {"on_each_member's_sign": {"agree": 2, "disagree": 0}, "on_each_pair's_order": {"agree": 0, "disagree": 0, "too_close_to_tell": 1}, "mean_difference": -1.5, "mean_absolute_difference_as_percent_of_the_mean_size": 5.6, "mean_absolute_difference_in_changes_between_members_as_percent_of_their_mean_size": 26.1}}}]}